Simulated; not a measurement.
{"formula": "RaGa(BO3)F2", "space_group": "P6_3/m", "property": "effective masses", "method": {"name": "r²SCAN without spin–orbit coupling or phonons, as the bare bands' conductivity masses, averaged over each edge's carriers at 300 K", "program": "The DFT code and BoltzTraP2 26.3.1"}, "notes": ["A carrier's mass is the harmonic mean over directions.", "The distance to the next band is the least at one k-point, among the states within 0.1 eV of the edge.", "Values are capped at 50 mₑ. A heavier mass is only rough, and the interpolation's noise can make it far too light.", "The remaining notes are on the crystal's structure and ground state.", "Nearly all the compounds of Ra from which the hull is built are copies of like elements' compounds, so a missing competing phase is likelier than usual.", "The gap in r²SCAN is typically 20 to 30% too narrow, by our tests."], "caution": "Some of these results are doubtful; see the notes after them.", "values": {"electron_mass_mₑ": 0.45, "electron_masses_by_direction_mₑ": {"in the ab plane": 0.44, "along c": 0.45}, "electron_density_of_states_mass_mₑ": 0.44, "effective_density_of_conduction_states_at_300_K_per_cm3": 7.4e+18, "conduction_bottom_at": "Γ", "distance_to_the_next_conduction_band_eV": 1.4, "hole_mass_mₑ": 3.8, "hole_masses_by_direction_mₑ": {"in the ab plane": 2.6, "along c": "over 50"}, "hole_density_of_states_mass_mₑ": 12, "effective_density_of_valence_states_at_300_K_per_cm3": 1e+21, "valence_top_at": "H", "distance_to_the_next_valence_band_eV": 0.0}, "structure": {"cell": {"a": 4.947, "c": 9.881}, "sites": [["Ra", "2b", 0, 0, 0], ["Ga", "2c", "1/3", "2/3", 0.25], ["B", "2d", "2/3", "1/3", 0.25], ["O", "6h", 0.3815, 0.0637, 0.25], ["F", "4f", "1/3", "2/3", 0.0513]], "relaxed_in": "r²SCAN", "starting_structure": "a guess, made by putting other elements into another crystal's structure, with its cell estimated from like compounds, by learned potentials and a fit to DFT's volumes"}, "ground_state": {"method": "r²SCAN", "program": "dft", "energy_above_hull_meV_per_atom": 0, "magnetic_order": "none"}, "notes_on_the_results": {"notes": ["Holes, whose edge lies at H: 2.60 mₑ in the ab plane and 57 along c, with a harmonic mean of 3.82. Their density-of-states mass, with all bands and valleys, is 11.9 mₑ. Two bands meet at the edge, to within 5 meV."], "on_the_method": {"known_error": "We have no test on bands as narrow as its holes', whose masses depend strongly on the functional, and whose real carriers often hop as small polarons, while in our tests the electrons' masses of 12 semiconductors were 8% off HSE06's."}}, "run_times": {"this_property": ["r²SCAN single point with band energies, 2 runs (16 atoms, 75 k-points): 9 s (bands at 27 k-points) and 21 s (bands at 42 k-points) on 4 vCPUs.", "r²SCAN single point with band energies, 3 runs (16 atoms, 75 k-points): from 19 s (bands at 158 k-points) to 31 s (bands at 320 k-points) on 16 vCPUs (Intel Xeon), summing to 81 s.", "BoltzTraP2, band interpolation and Boltzmann transport (16 atoms, 6 bands, 187 irreducible k-points): 6 s on 4 vCPUs (Intel Xeon).", "Together these used 24 vCPU-minutes."]}}